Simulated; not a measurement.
{"series": "Single impacts of F on bare TiN(100), along the normal, aimed at a point 0.1 Å from the highest Ti atom", "what_changes": "the impact's energy", "about": "These values are gathered from the members' own records, and the series may have further members that aren't given here. A pair of members is compared in the methods that have both. The methods disagree on it if two put it in opposite orders, each by more than any stated margin, and it's otherwise too close to tell if one is within that margin. Signs are counted likewise. A percentage is null where the mean size is within the margin. Agreement between methods doesn't show that they're right.", "quantities": [{"quantity": "the share of its energy that the projectile takes away, in %", "methods_and_checks": ["Each value is from one trajectory of a neutral atom into a slab at rest, by Born–Oppenheimer dynamics in VASP in the functional that is named. It hasn't been checked against measurements. The periodic cells are small, which can change what leaves and the damage. Such cells were tested against much larger ones with Ar, on a learned potential. Where either cell lost an atom off its top, both lost as many in about 70%. The counts of broken bonds differed by 28% of their mean. Bonds are judged by distance."], "members": [{"member": "5 eV", "note": "In r²SCAN: The F is reflected, and keeps 0.68 eV (13.6% of its energy). Nothing else leaves within 150 fs. No bond is left broken or new. Its own record lists a doubt.", "r²SCAN": 13.6}, {"member": "25 eV", "note": "In r²SCAN: The F is reflected, and keeps 6.71 eV (26.8% of its energy). Nothing else leaves within 180 fs. No bond is left broken or new.", "r²SCAN": 26.8}]}, {"quantity": "the projectile's greatest depth beneath the host's highest atom, in Å", "methods_and_checks": ["Each value is from one trajectory of a neutral atom into a slab at rest, by Born–Oppenheimer dynamics in VASP in the functional that is named. It hasn't been checked against measurements."], "members": [{"member": "5 eV", "note": "Its own record lists a doubt.", "r²SCAN": -1.17}, {"member": "25 eV", "r²SCAN": -0.89}]}, {"quantity": "the greatest kinetic energy of any of the slab's atoms, in eV", "methods_and_checks": ["Each value is from one trajectory of a neutral atom into a slab at rest, by Born–Oppenheimer dynamics in VASP in the functional that is named. It hasn't been checked against measurements."], "members": [{"member": "5 eV", "note": "Its own record lists a doubt.", "r²SCAN": 4.68}, {"member": "25 eV", "r²SCAN": 17.32}]}, {"quantity": "the potential energy at the step with the greatest force on the projectile, in eV", "methods_and_checks": ["Single points in VASP on structures from one r²SCAN trajectory for each member, counted from the slab at rest and the projectile far away. All the methods share those structures, and what an impact leaves is partly chance, so their agreement doesn't make a jump between members a trend. No such energy has been checked against a measurement."], "members": [{"member": "5 eV", "note": "Its own record lists a doubt.", "r²SCAN": 3.87, "r²SCAN+rVV10": 3.77, "PBEsol": 3.46, "RPBE": 4.6}, {"member": "25 eV", "r²SCAN": 19.25, "r²SCAN+rVV10": 19.15, "PBEsol": 18.63, "RPBE": 20.0}], "agreement": {"margin": 0.2, "all methods": {"on_each_member's_sign": {"agree": 2, "disagree": 0}, "on_each_pair's_order": {"agree": 1, "disagree": 0}}, "r²SCAN+rVV10 against r²SCAN": {"on_each_member's_sign": {"agree": 2, "disagree": 0}, "on_each_pair's_order": {"agree": 1, "disagree": 0}, "mean_difference": -0.1, "mean_absolute_difference_as_percent_of_the_mean_size": 0.9, "mean_absolute_difference_in_changes_between_members_as_percent_of_their_mean_size": 0.0}, "PBEsol against r²SCAN": {"on_each_member's_sign": {"agree": 2, "disagree": 0}, "on_each_pair's_order": {"agree": 1, "disagree": 0}, "mean_difference": -0.515, "mean_absolute_difference_as_percent_of_the_mean_size": 4.5, "mean_absolute_difference_in_changes_between_members_as_percent_of_their_mean_size": 1.4}, "RPBE against r²SCAN": {"on_each_member's_sign": {"agree": 2, "disagree": 0}, "on_each_pair's_order": {"agree": 1, "disagree": 0}, "mean_difference": 0.74, "mean_absolute_difference_as_percent_of_the_mean_size": 6.4, "mean_absolute_difference_in_changes_between_members_as_percent_of_their_mean_size": 0.1}}}]}